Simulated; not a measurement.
{"material": "C2/c BiO₂(11-1) on Pmc2₁ ScAlN₂(100) [wurtzite (11-20)]", "family": "junctions of semiconductors and insulators", "design": {"substrate": "ScAlN2", "film": "BiO2", "fit": 1}, "method": "One abrupt interface between two stoichiometric slabs in vacuum, at 0 K, with the film strained to the substrate. Indices are on the axes of each space group's standard setting. Each crystal was relaxed beforehand in r²SCAN+rVV10 in VASP. The learned potential PET-MAD ranked its faces and endings, and with D3 chose the arrangement, and but for magnetic metals and some other magnets set the film's thinning and inner displacements and each slab's far face, which DFT holds as they are. r²SCAN+rVV10 in our DFT code (PAW, 480 eV, dipole correction) relaxed up to 6 Å on each side of the interface, and the same atoms of each slab alone, for up to three pairs of endings. The values are those of the pair with the highest work of separation less the cost of its two cuts, which is the potential's less what the bare slabs gain in DFT. Band edges are those of the unstrained bulk crystals in HSE06, plus any spin–orbit shift from r²SCAN in VASP, lined up by the atoms' potentials in each slab's middle, and followed to the interface along any field there.", "check_against_measurements": {"summary": "The valence offsets were compared with published measurements on 103 pairs, whatever face was measured, and the conduction offsets on 40, many of them derived from measured gaps. They were 0.91 and 0.93 eV off (root mean square). Half of the valence offsets were within 0.38 eV, but 19 missed by over 1 eV, and the worst by 3.9 eV. Sorted afterwards, those with a face that is said to be made neutral by a partly filled plane, or with a warning of a field, did no better than predicting no change, and those with a gap of over 6 eV were about 1.2 eV off. The work and the dipole are unchecked. About a fifth of the library was added after this comparison: most of its magnets, ordered alloys and semimetals, every crystal of over 24 atoms, and those with Pr, Nd or a noble gas.", "properties": {"valence offset": {"bar": "missed, with a mean error in a change of 0.92 eV, against a bar of 0.35 and 1.76 for predicting no change", "least_change_taken_as_resolved": "0.95 eV"}, "conduction offset": {"bar": "missed, with a mean error in a change of 0.70 eV, against a bar of 0.35 and 1.42 for predicting no change", "least_change_taken_as_resolved": "0.95 eV"}}}, "known_limit": "Our DFT code often warns that a k-mesh, which is shifted off Γ, lacks the crystal's symmetry. For 107 bulk crystals with that warning, the HSE06 gaps were within 0.1 eV of VASP's. Its effect on the slabs is untested.", "warnings": ["Under this face, ScAlN₂'s ordered cell has planes with unlike shares of Sc and Al, where a random alloy's are alike. So its bare levels and the values belong to this ordering and ending, and needn't be the alloy's.", "ScAlN₂ is a small ordered cell, which stands for a crystal whose mixed atoms are usually disordered. Its gap and band edges may differ from a random one's by a few tenths of an eV.", "Nothing tests how far the two crystals would react in time, or whether this interface could be grown. Other faces, endings or oxygen contents can give very different values."], "caution": "Some of these results are doubtful; see the notes after them.", "substrate": {"formula": "ScAlN2", "space_group": "Pmc2_1", "lattice_lengths_A": [3.322, 5.916, 4.934], "face": "(100)", "cells_in_the_ending": 1, "outer_planes_before_relaxing": "Al₂N₂, Sc₂N₂ at 1.7 Å", "on_the_relaxed_bare_face": "each element's outermost atom lies at a depth of 0.0 Å for N, 0.3 Å for Al and 1.6 Å for Sc", "hse06_gap_eV": 4.21, "r2scan_rvv10_gap_without_spin_orbit_coupling_eV": 3.37, "spin_orbit_coupling_included": false, "bare_ionisation_energy_eV": 6.84, "bare_electron_affinity_eV": 2.63}, "film": {"formula": "BiO2", "space_group": "C2/c", "lattice_lengths_A": [12.357, 5.165, 5.562], "face": "(11-1)", "cells_in_the_ending": 1, "outer_planes_before_relaxing": "BiO, O at 0.9 Å, O₂ at 1.8 Å, Bi₂O at 2.1 Å (the cut goes through a plane of Bi₂O₂, and leaves it partly filled, with BiO)", "on_the_relaxed_bare_face": "each element's outermost atom lies at a depth of 0.0 Å for O and 0.2 Å for Bi", "note": "The lattice lengths are the unstrained crystal's, and the bare levels the strained film's.", "hse06_gap_eV": 2.31, "r2scan_rvv10_gap_without_spin_orbit_coupling_eV": 1.63, "spin_orbit_coupling_included": true, "bare_ionisation_energy_eV": 7.07, "bare_electron_affinity_eV": 4.76}, "fit": "2 cells of BiO₂(11-1) on 3 of ScAlN₂(100), with [011] along [01-1], in 87.6 Å² and 264 atoms; the film is strained by +2.5% and −4.4% in the plane and +1.4% along its normal", "values": {"valence_offset_eV": -0.95, "conduction_offset_eV": -2.85, "work_of_separation_J_per_m2": 1.73, "shortest_distance_across_A": 1.78, "interface_dipole_eV": -0.71, "alignment": "staggered (type II), with the lower conduction edge in BiO₂ and the higher valence edge in ScAlN₂"}, "standard_errors": {"work_of_separation_J_per_m2": 0.06, "valence_offset_eV": 0.35, "conduction_offset_eV": 0.35, "interface_dipole_eV": 1.11, "shortest_distance_across_A": 0.08}, "definitions": {"valence_offset_eV": "The film's valence edge less the substrate's.", "conduction_offset_eV": "The film's conduction edge less the substrate's.", "work_of_separation_J_per_m2": "The energy to part the interface into two relaxed slabs, with the film still strained.", "shortest_distance_across_A": "The shortest distance between an atom of the substrate and one of the film.", "interface_dipole_eV": "How far joining raises the film's levels against the substrate's, from where a common vacuum level puts them.", "standard_errors": "Rough allowances for tied endings, a field in a slab, charge in r²SCAN's bands or a semimetal's gap on the k-mesh. They aren't statistical, and leave out the method's own error."}, "search": ["the learned potential PET-MAD, with D3's dispersion, relaxed 32 placings of 2 pairs of endings, and has a work of separation of 1.81 J/m² for this one", "ScAlN₂ ends, before relaxing and in one cell of its face, in Al₂N₂, Sc₂N₂ at 1.7 Å", "BiO₂ ends, before relaxing and in one cell of its face, in BiO, O at 0.9 Å, O₂ at 1.8 Å, Bi₂O at 2.1 Å (the cut goes through a plane of Bi₂O₂, and leaves it partly filled, with BiO)", "ScAlN₂'s indices are on its ordered cell's axes, and its (100) is the (11-20) face of its parent wurtzite"], "other_endings": ["in the same DFT with ScAlN₂ ending in Sc₂N₂, Al₂N₂ at 1.7 Å, which ranks 0.12 J/m² behind: valence offset −1.64 eV, conduction offset −3.54 eV, dipole +1.50 eV and work of separation 1.60 J/m², with a bare ionisation energy of 3.92 eV for ScAlN₂ and O–Sc nearest across (its joined cell's furthest atom, of O, moved 1.89 Å; less sure, for a field in a slab, states deep in a bare slab's gap, a rearranged joined cell and the start of a reaction or of mixing)", "another pair of endings ties with the first, in this ranking or in the potential's alone, so its values could have come first"], "bonding": "shortest distance across 1.78 Å (O–Al, the film's atom first); contacts within 1.17 times their covalent radii and 0.7 Å of both atoms' shortest: O–Al 5.7 per nm² at 1.78–1.83 Å, Bi–N 3.4 per nm² at 2.17–2.23 Å, O–Sc 1.1 per nm² at 2.47 Å", "structure": {"cell_A": [[4.934, 5.916, 0.0], [-9.868, 5.916, 0.0], [0.0, 0.0, 51.84]], "symbols": "Sc Sc N N Al Al N N Sc Sc N N Al Al N N Sc Sc N N Al Al N N Sc Sc N N Al Al N N Sc Sc N N Al Al N N Sc Sc N N Al Al N N Sc Sc N N Al Al N N Sc Sc N N Al Al N N Sc Sc N N Al Al N N Sc Sc N N Al Al N N Sc Sc N N Al Al N N Sc Sc N N Al Al N N Sc Sc N N Al Al N N Sc Sc N N Al Al N N Sc Sc N N Al Al N N Sc Sc N N Al Al N N Sc Sc N N Al Al N N Sc Sc N N Al Al N N O Bi O O O Bi Bi O O O O Bi Bi O O O O Bi Bi O O O O Bi Bi O O O O Bi Bi O O O O Bi Bi O O O O Bi Bi O O O O Bi Bi O O O O Bi Bi O O O Bi O O Bi O O O Bi Bi O O O O Bi Bi O O O O Bi Bi O O O O Bi Bi O O O O Bi Bi O O O O Bi Bi O O O O Bi Bi O O O O Bi Bi O O O O Bi Bi O O O Bi O", "substrate_atoms": 144, "positions_from_the_learned_potential_A": [[-4.97, 4.91, 6.67], [-2.5, 6.93, 6.67], [-7.79, 4.94, 6.8], [-0.39, 6.9, 6.8], [-2.41, 9.85, 8.35], [-4.88, 7.9, 8.35], [-5.45, 3.79, 8.31], [-2.98, 8.04, 8.31], [-4.94, 4.88, 10.01], [-2.48, 6.95, 10.01], [-7.71, 4.83, 10.04], [-0.31, 7.0, 10.04], [-2.38, 9.82, 11.67], [-4.84, 7.93, 11.67], [-5.43, 3.78, 11.67], [-2.96, 8.05, 11.67], [-4.94, 4.88, 13.33], [-2.47, 6.95, 13.33], [-7.71, 4.83, 13.33], [-0.31, 7.0, 13.33], [-2.38, 9.82, 14.99], [-4.84, 7.93, 14.99], [-5.43, 3.78, 14.99], [-2.96, 8.05, 14.99], [-4.94, 4.88, 16.66], [-2.47, 6.95, 16.66], [-7.71, 4.83, 16.66], [-0.31, 7.0, 16.66], [-2.38, 9.82, 18.32], [-4.84, 7.93, 18.32], [-5.43, 3.78, 18.32], [-2.96, 8.05, 18.32], [-4.94, 4.88, 19.98], [-2.47, 6.95, 19.98], [-7.71, 4.83, 19.98], [-0.31, 7.0, 19.98], [-2.38, 9.79, 21.55], [-4.89, 7.95, 21.66], [-5.42, 3.8, 21.64], [-2.99, 8.03, 21.62], [-4.87, 5.0, 23.23], [-2.43, 7.02, 23.35], [-7.82, 4.89, 22.99], [-0.26, 7.05, 23.23], [-2.51, 9.89, 24.58], [-4.8, 8.05, 24.9], [-5.53, 3.91, 24.88], [-3.01, 8.2, 24.79], [-4.97, 10.83, 6.67], [-7.43, 6.93, 6.67], [2.08, 4.94, 6.8], [-5.33, 6.9, 6.8], [2.52, 3.93, 8.35], [0.05, 1.99, 8.35], [-5.45, 9.71, 8.31], [-7.92, 8.04, 8.31], [-4.94, 10.79, 10.01], [-7.41, 6.95, 10.01], [2.15, 4.83, 10.04], [-5.25, 7.0, 10.04], [2.56, 3.9, 11.67], [0.09, 2.01, 11.67], [-5.43, 9.7, 11.67], [-7.9, 8.05, 11.67], [-4.94, 10.79, 13.33], [-7.4, 6.95, 13.33], [2.16, 4.83, 13.33], [-5.24, 7.0, 13.33], [2.56, 3.9, 14.99], [0.09, 2.01, 14.99], [-5.43, 9.7, 14.99], [-7.9, 8.05, 14.99], [-4.94, 10.79, 16.66], [-7.4, 6.95, 16.66], [2.16, 4.83, 16.66], [-5.24, 7.0, 16.66], [2.56, 3.9, 18.32], [0.09, 2.01, 18.32], [-5.43, 9.7, 18.32], [-7.9, 8.05, 18.32], [-4.94, 10.79, 19.98], [-7.4, 6.95, 19.98], [2.16, 4.83, 19.98], [-5.24, 7.0, 19.98], [2.53, 3.87, 21.61], [0.12, 2.01, 21.71], [-5.47, 9.73, 21.64], [-7.87, 7.99, 21.74], [-4.96, 10.88, 23.31], [-7.5, 6.86, 23.61], [2.09, 4.87, 23.21], [-5.34, 7.04, 23.3], [2.69, 3.81, 24.58], [-0.08, 2.12, 25.16], [-5.45, 9.82, 24.99], [1.81, 2.39, 25.24], [-0.03, 4.91, 6.67], [2.43, 6.93, 6.67], [-2.86, 4.94, 6.8], [-0.39, 0.98, 6.8], [-2.41, 3.93, 8.35], [0.05, 7.9, 8.35], [-0.51, 3.79, 8.31], [-2.98, 2.12, 8.31], [-0.01, 4.88, 10.01], [2.45, 6.95, 10.01], [-2.78, 4.83, 10.04], [-0.31, 1.09, 10.04], [-2.38, 3.9, 11.67], [0.09, 7.93, 11.67], [-0.5, 3.78, 11.67], [-2.96, 2.13, 11.67], [-0.0, 4.88, 13.33], [2.46, 6.95, 13.33], [-2.77, 4.83, 13.33], [-0.31, 1.09, 13.33], [-2.38, 3.9, 14.99], [0.09, 7.93, 14.99], [-0.5, 3.78, 14.99], [-2.96, 2.13, 14.99], [-0.0, 4.88, 16.66], [2.46, 6.95, 16.66], [-2.77, 4.83, 16.66], [-0.31, 1.09, 16.66], [-2.38, 3.9, 18.32], [0.09, 7.93, 18.32], [-0.5, 3.78, 18.32], [-2.96, 2.13, 18.32], [-0.0, 4.88, 19.98], [2.46, 6.95, 19.98], [-2.77, 4.83, 19.98], [-0.31, 1.09, 19.98], [-2.36, 3.91, 21.61], [0.12, 7.95, 21.61], [-0.47, 3.79, 21.64], [-2.93, 2.14, 21.61], [-0.09, 4.93, 23.3], [2.46, 7.01, 23.34], [-2.73, 4.88, 23.22], [-0.28, 1.18, 23.43], [-2.43, 3.96, 24.9], [0.15, 8.1, 24.81], [-0.57, 3.98, 25.14], [-2.95, 2.22, 24.88], [1.1, 8.21, 45.17], [3.11, 4.4, 45.0], [-4.82, 11.1, 44.75], [-1.57, 2.69, 43.21], [2.27, 5.84, 43.41], [-1.26, 4.76, 43.08], [1.41, 7.66, 43.22], [-6.76, 9.56, 42.98], [-0.55, 6.74, 42.87], [0.41, 3.99, 42.15], [-4.85, 10.97, 41.39], [2.25, 4.82, 41.3], [-2.51, 7.8, 41.32], [1.96, 7.43, 41.16], [-0.64, 8.61, 40.5], [0.3, 5.67, 39.7], [-0.86, 2.92, 39.52], [0.84, 7.74, 39.37], [-4.09, 10.69, 39.37], [0.06, 0.71, 39.23], [-6.03, 9.79, 39.05], [2.34, 6.89, 38.24], [-0.28, 7.95, 37.58], [-0.71, 1.81, 37.48], [1.94, 4.77, 37.44], [-0.96, 4.54, 37.34], [3.81, 5.61, 36.68], [-2.62, 2.71, 35.87], [1.15, 5.86, 35.7], [-4.55, 10.68, 35.55], [0.38, 7.72, 35.55], [2.07, 3.66, 35.4], [-1.55, 6.82, 35.23], [-0.58, 3.93, 34.42], [-5.68, 10.9, 33.76], [1.29, 4.76, 33.66], [-0.99, 1.8, 33.62], [1.05, 7.49, 33.52], [-1.58, 8.55, 32.86], [-0.61, 5.66, 32.05], [-1.78, 2.9, 31.88], [-0.04, 7.74, 31.75], [-5.0, 10.67, 31.77], [-0.89, 0.67, 31.55], [2.98, 3.85, 31.37], [1.4, 6.91, 30.52], [-1.27, 8.2, 30.1], [-1.63, 1.75, 29.81], [1.29, 4.58, 29.82], [-4.28, 10.43, 29.74], [2.94, 5.61, 28.72], [-3.68, 2.75, 28.14], [0.01, 5.82, 28.31], [-5.23, 10.69, 27.69], [-0.71, 7.76, 28.13], [0.81, 3.61, 27.84], [-0.04, 1.22, 26.75], [-7.61, 5.48, 25.49], [0.79, 5.24, 26.43], [-0.49, 7.07, 26.11], [-6.3, 8.21, 45.17], [-4.29, 4.4, 45.0], [-2.35, 5.18, 44.75], [-4.04, 8.61, 43.21], [-5.13, 5.84, 43.41], [-3.73, 10.68, 43.08], [-5.99, 7.66, 43.22], [-4.3, 3.65, 42.98], [-7.95, 6.74, 42.87], [-2.06, 9.91, 42.15], [-2.38, 5.05, 41.39], [-5.15, 4.82, 41.3], [-0.04, 1.88, 41.32], [-5.44, 7.43, 41.16], [1.82, 2.7, 40.5], [-7.1, 5.67, 39.7], [-3.33, 8.83, 39.52], [-6.56, 7.74, 39.37], [-1.62, 4.78, 39.37], [-2.41, 6.63, 39.23], [-3.56, 3.87, 39.05], [-5.06, 6.89, 38.24], [-7.69, 7.95, 37.58], [-3.18, 7.73, 37.48], [-5.47, 4.77, 37.44], [-3.43, 10.46, 37.34], [-3.59, 5.61, 36.68], [-5.08, 8.63, 35.87], [-6.25, 5.86, 35.7], [-2.08, 4.77, 35.55], [-7.02, 7.72, 35.55], [-5.33, 3.66, 35.4], [-8.95, 6.82, 35.23], [-3.05, 9.84, 34.42], [-3.21, 4.98, 33.76], [-6.11, 4.76, 33.66], [-3.46, 7.71, 33.62], [-6.35, 7.49, 33.52], [0.88, 2.64, 32.86], [-8.01, 5.66, 32.05], [-4.24, 8.81, 31.88], [-7.51, 7.72, 31.69], [-2.53, 4.76, 31.8], [-3.32, 6.6, 31.45], [-4.44, 3.89, 31.43], [-5.98, 6.75, 30.66], [1.26, 2.08, 29.92], [-4.25, 7.73, 29.81], [-6.79, 4.8, 29.92], [-1.86, 4.3, 29.75], [-4.87, 5.4, 28.58], [-6.3, 8.84, 28.27], [-7.41, 5.96, 28.07], [-2.96, 4.75, 28.12], [-7.91, 7.85, 27.39], [-1.78, 9.49, 27.7], [-2.61, 6.8, 28.25], [-3.26, 4.97, 26.12], [-5.86, 5.22, 26.62], [-5.46, 7.15, 26.29]], "relaxed_positions_A": [[-4.97, 4.91, 6.67], [-2.5, 6.93, 6.67], [-7.79, 4.94, 6.8], [-0.39, 6.9, 6.8], [-2.41, 9.85, 8.35], [-4.88, 7.9, 8.35], [-5.45, 3.79, 8.31], [-2.98, 8.04, 8.31], [-4.94, 4.88, 10.01], [-2.48, 6.95, 10.01], [-7.71, 4.83, 10.04], [-0.31, 7.0, 10.04], [-2.38, 9.82, 11.67], [-4.84, 7.93, 11.67], [-5.43, 3.78, 11.67], [-2.96, 8.05, 11.67], [-4.94, 4.88, 13.33], [-2.47, 6.95, 13.33], [-7.71, 4.83, 13.33], [-0.31, 7.0, 13.33], [-2.38, 9.82, 14.99], [-4.84, 7.93, 14.99], [-5.43, 3.78, 14.99], [-2.96, 8.05, 14.99], [-4.94, 4.88, 16.66], [-2.47, 6.95, 16.66], [-7.71, 4.83, 16.66], [-0.31, 7.0, 16.66], [-2.38, 9.82, 18.32], [-4.84, 7.93, 18.32], [-5.43, 3.78, 18.32], [-2.96, 8.05, 18.32], [-4.94, 4.88, 19.98], [-2.47, 6.95, 19.98], [-7.71, 4.83, 19.98], [-0.31, 7.0, 19.98], [-2.38, 9.79, 21.55], [-4.87, 7.95, 21.66], [-5.42, 3.8, 21.65], [-2.97, 8.03, 21.63], [-4.88, 4.99, 23.23], [-2.45, 7.03, 23.38], [-7.8, 4.89, 23.01], [-0.27, 7.06, 23.26], [-2.49, 9.89, 24.6], [-4.83, 8.05, 24.92], [-5.52, 3.89, 24.9], [-3.05, 8.22, 24.83], [-4.97, 10.83, 6.67], [-7.43, 6.93, 6.67], [2.08, 4.94, 6.8], [-5.33, 6.9, 6.8], [2.52, 3.93, 8.35], [0.05, 1.99, 8.35], [-5.45, 9.71, 8.31], [-7.92, 8.04, 8.31], [-4.94, 10.79, 10.01], [-7.41, 6.95, 10.01], [2.15, 4.83, 10.04], [-5.25, 7.0, 10.04], [2.56, 3.9, 11.67], [0.09, 2.01, 11.67], [-5.43, 9.7, 11.67], [-7.9, 8.05, 11.67], [-4.94, 10.79, 13.33], [-7.4, 6.95, 13.33], [2.16, 4.83, 13.33], [-5.24, 7.0, 13.33], [2.56, 3.9, 14.99], [0.09, 2.01, 14.99], [-5.43, 9.7, 14.99], [-7.9, 8.05, 14.99], [-4.94, 10.79, 16.66], [-7.4, 6.95, 16.66], [2.16, 4.83, 16.66], [-5.24, 7.0, 16.66], [2.56, 3.9, 18.32], [0.09, 2.01, 18.32], [-5.43, 9.7, 18.32], [-7.9, 8.05, 18.32], [-4.94, 10.79, 19.98], [-7.4, 6.95, 19.98], [2.16, 4.83, 19.98], [-5.24, 7.0, 19.98], [2.53, 3.87, 21.59], [0.11, 2.02, 21.68], [-5.46, 9.73, 21.67], [-7.88, 8.0, 21.74], [-4.94, 10.87, 23.32], [-7.48, 6.88, 23.53], [2.06, 4.87, 23.19], [-5.33, 7.04, 23.31], [2.66, 3.84, 24.56], [-0.13, 2.09, 25.12], [-5.5, 9.83, 25.05], [1.78, 2.39, 25.15], [-0.03, 4.91, 6.67], [2.43, 6.93, 6.67], [-2.86, 4.94, 6.8], [-0.39, 0.98, 6.8], [-2.41, 3.93, 8.35], [0.05, 7.9, 8.35], [-0.51, 3.79, 8.31], [-2.98, 2.12, 8.31], [-0.01, 4.88, 10.01], [2.45, 6.95, 10.01], [-2.78, 4.83, 10.04], [-0.31, 1.09, 10.04], [-2.38, 3.9, 11.67], [0.09, 7.93, 11.67], [-0.5, 3.78, 11.67], [-2.96, 2.13, 11.67], [-0.0, 4.88, 13.33], [2.46, 6.95, 13.33], [-2.77, 4.83, 13.33], [-0.31, 1.09, 13.33], [-2.38, 3.9, 14.99], [0.09, 7.93, 14.99], [-0.5, 3.78, 14.99], [-2.96, 2.13, 14.99], [-0.0, 4.88, 16.66], [2.46, 6.95, 16.66], [-2.77, 4.83, 16.66], [-0.31, 1.09, 16.66], [-2.38, 3.9, 18.32], [0.09, 7.93, 18.32], [-0.5, 3.78, 18.32], [-2.96, 2.13, 18.32], [-0.0, 4.88, 19.98], [2.46, 6.95, 19.98], [-2.77, 4.83, 19.98], [-0.31, 1.09, 19.98], [-2.37, 3.91, 21.61], [0.12, 7.95, 21.61], [-0.48, 3.8, 21.65], [-2.94, 2.14, 21.62], [-0.11, 4.93, 23.3], [2.44, 7.0, 23.33], [-2.74, 4.89, 23.23], [-0.31, 1.16, 23.41], [-2.44, 3.97, 24.89], [0.18, 8.07, 24.83], [-0.59, 3.98, 25.15], [-2.92, 2.22, 24.9], [1.15, 8.19, 45.22], [3.16, 4.37, 45.05], [-4.77, 11.07, 44.8], [-1.52, 2.67, 43.26], [2.32, 5.81, 43.45], [-1.21, 4.74, 43.13], [1.46, 7.63, 43.27], [-6.71, 9.54, 43.03], [-0.5, 6.71, 42.92], [0.46, 3.96, 42.2], [-4.8, 10.94, 41.44], [2.3, 4.79, 41.35], [-2.45, 7.77, 41.37], [2.01, 7.4, 41.21], [-0.59, 8.59, 40.55], [0.35, 5.64, 39.75], [-0.81, 2.89, 39.56], [0.89, 7.71, 39.42], [-4.04, 10.66, 39.42], [0.11, 0.69, 39.27], [-5.98, 9.76, 39.1], [2.39, 6.87, 38.29], [-0.23, 7.92, 37.63], [-0.66, 1.79, 37.53], [1.99, 4.74, 37.49], [-0.91, 4.52, 37.39], [3.86, 5.58, 36.73], [-2.56, 2.69, 35.92], [1.2, 5.84, 35.74], [-4.5, 10.66, 35.6], [0.43, 7.7, 35.6], [2.12, 3.63, 35.45], [-1.5, 6.79, 35.28], [-0.53, 3.9, 34.46], [-5.63, 10.87, 33.81], [1.34, 4.73, 33.71], [-0.94, 1.77, 33.67], [1.1, 7.46, 33.57], [-1.53, 8.53, 32.91], [-0.56, 5.63, 32.1], [-1.73, 2.87, 31.92], [0.02, 7.71, 31.78], [-4.95, 10.65, 31.79], [-0.87, 0.63, 31.62], [3.04, 3.81, 31.44], [1.46, 6.88, 30.56], [-1.21, 8.15, 30.12], [-1.59, 1.69, 29.83], [1.4, 4.44, 29.77], [-4.23, 10.38, 29.78], [3.02, 5.61, 28.68], [-3.64, 2.71, 28.21], [-0.02, 5.74, 28.32], [-5.17, 10.66, 27.61], [-0.66, 7.71, 28.16], [0.86, 3.51, 27.83], [0.0, 1.15, 26.69], [-7.61, 5.46, 25.55], [0.79, 5.18, 26.42], [-0.47, 7.07, 26.14], [-6.25, 8.19, 45.22], [-4.24, 4.37, 45.05], [-2.3, 5.15, 44.8], [-3.99, 8.58, 43.26], [-5.08, 5.81, 43.45], [-3.68, 10.65, 43.13], [-5.94, 7.63, 43.27], [-4.25, 3.62, 43.03], [-7.9, 6.71, 42.92], [-2.01, 9.88, 42.2], [-2.33, 5.03, 41.44], [-5.1, 4.79, 41.35], [0.01, 1.85, 41.37], [-5.39, 7.4, 41.21], [1.87, 2.67, 40.55], [-7.05, 5.64, 39.75], [-3.27, 8.8, 39.56], [-6.51, 7.71, 39.42], [-1.57, 4.75, 39.42], [-2.35, 6.6, 39.27], [-3.51, 3.85, 39.1], [-5.01, 6.87, 38.29], [-7.63, 7.92, 37.63], [-3.13, 7.7, 37.53], [-5.41, 4.74, 37.49], [-3.37, 10.43, 37.39], [-3.54, 5.58, 36.73], [-5.03, 8.6, 35.92], [-6.2, 5.84, 35.74], [-2.03, 4.74, 35.6], [-6.97, 7.7, 35.6], [-5.28, 3.63, 35.45], [-8.9, 6.79, 35.28], [-3.0, 9.82, 34.46], [-3.16, 4.96, 33.81], [-6.06, 4.73, 33.71], [-3.41, 7.69, 33.67], [-6.3, 7.46, 33.57], [0.94, 2.61, 32.91], [-7.96, 5.63, 32.1], [-4.19, 8.78, 31.92], [-7.45, 7.7, 31.76], [-2.48, 4.73, 31.84], [-3.26, 6.57, 31.51], [-4.41, 3.87, 31.53], [-5.94, 6.74, 30.71], [1.29, 2.07, 30.07], [-4.2, 7.71, 29.86], [-6.77, 4.78, 29.92], [-1.84, 4.26, 29.81], [-4.81, 5.39, 28.58], [-6.34, 8.87, 28.27], [-7.36, 5.97, 28.13], [-2.9, 4.72, 28.14], [-7.81, 7.79, 27.23], [-1.72, 9.46, 27.78], [-2.57, 6.77, 28.29], [-3.25, 4.95, 26.16], [-5.83, 5.17, 26.64], [-5.53, 7.16, 26.31]], "largest_force_eV_per_A": 0.053}, "notes_on_the_results": {"warnings": ["BiO₂'s bare levels, and so the dipole, are those of its partly filled plane, and may be far from a real surface's. So may the line-up, where the crystals hardly bond.", "The joined cell has rearranged, moving an atom of O in BiO₂ by 2.4 Å, and another search could end elsewhere.", "The crystals have begun to react or mix, and the values include that. These atoms have lost at least half of their shortest bonds to their own crystal, and are bonded to the other: 1 O of BiO₂ (from Bi to Al)."]}, "run_times": ["structure search with the learned potential PET-MAD and D3 (264 atoms): 1,075 s on 16 vCPUs (AMD EPYC).", "r²SCAN+rVV10 potentials and edges of a bulk crystal in our DFT code, 2 runs (8 to 12 atoms): 4 to 20 s each on 16 vCPUs (AMD EPYC).", "HSE06 band edges of a bulk crystal in our DFT code, 2 runs (8 to 12 atoms): 5 to 13 s each on 16 vCPUs (AMD EPYC).", "r²SCAN+rVV10 relaxation of a slab in our DFT code, 5 runs (120 to 264 atoms): 105 to 862 s each on 16 vCPUs (Intel Xeon).", "r²SCAN+rVV10 single point of a slab in our DFT code, 5 runs (120 to 264 atoms): 87 to 481 s each on 16 vCPUs (Intel Xeon)."]}